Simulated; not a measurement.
{"series": "Adsorption of the monoaminosilanes on bare hexagonal La₂O₃(0001)", "what_changes": "the amino group", "about": "These values are gathered from the members' own records, and the series may have further members that aren't given here. A pair of members is compared in the methods that have both. The methods disagree on it if two put it in opposite orders, each by more than any stated margin, and it's otherwise too close to tell if one is within that margin. Signs are counted likewise. A percentage is null where the mean size is within the margin. Agreement between methods doesn't show that they're right.", "quantities": [{"quantity": "adsorption energy, in eV", "methods_and_checks": ["Plane-wave PAW DFT, with one adsorbate in a periodic slab's cell. A learned potential proposed the poses, r²SCAN+rVV10 relaxed the best, and the other functionals took its lowest structure, which they relaxed again on metals and left as it was elsewhere, so another form may be lower in them. Each value is for the lowest structure found in which the adsorbate stays whole, counted from the clean slab and the free adsorbate, and is negative for binding. A member that reacted in every start, or in effect in its lowest structure, is missing. Reactions weren't searched for and no barrier was calculated, so a member with no remark on a lower product may be only metastable too. Members can also differ in their cell, as each one's coverage shows, and unlike surfaces in their slab's thickness and in how fully they're ended."], "members": [{"member": "SiH3(NMe2)", "note": "0.8 per nm²; N bonded to the surface's La at 2.61 Å; its class is unchecked against measurements", "r²SCAN+rVV10": -1.28, "rev-vdW-DF2": -0.97, "RPBE-D3": -0.84, "HSE06-D3": -1.59, "ωB97M-V": -1.26}, {"member": "SiH3(NiPr2)", "note": "0.8 per nm²; Si bonded to the surface's O at 1.71 Å; its class is unchecked against measurements", "r²SCAN+rVV10": -1.16, "rev-vdW-DF2": -0.8, "RPBE-D3": -0.73, "HSE06-D3": -1.59, "ωB97M-V": -1.17}, {"member": "SiH3(NSi2H6)", "note": "0.8 per nm²; Si bonded to the surface's O at 1.69 Å; its class is unchecked against measurements", "r²SCAN+rVV10": -1.39, "rev-vdW-DF2": -0.9, "RPBE-D3": -0.56, "HSE06-D3": -2.01, "ωB97M-V": -1.36}], "agreement": {"margin": 0.05, "all methods": {"on_each_member's_sign": {"agree": 3, "disagree": 0}, "on_each_pair's_order": {"agree": 0, "disagree": 2, "too_close_to_tell": 1}}, "rev-vdW-DF2 against r²SCAN+rVV10": {"on_each_member's_sign": {"agree": 3, "disagree": 0}, "on_each_pair's_order": {"agree": 2, "disagree": 1}, "mean_difference": 0.387, "mean_absolute_difference_as_percent_of_the_mean_size": 30.3, "mean_absolute_difference_in_changes_between_members_as_percent_of_their_mean_size": 78.3}, "RPBE-D3 against r²SCAN+rVV10": {"on_each_member's_sign": {"agree": 3, "disagree": 0}, "on_each_pair's_order": {"agree": 1, "disagree": 2}, "mean_difference": 0.567, "mean_absolute_difference_as_percent_of_the_mean_size": 44.4, "mean_absolute_difference_in_changes_between_members_as_percent_of_their_mean_size": 173.9}, "HSE06-D3 against r²SCAN+rVV10": {"on_each_member's_sign": {"agree": 3, "disagree": 0}, "on_each_pair's_order": {"agree": 2, "disagree": 0, "too_close_to_tell": 1}, "mean_difference": -0.453, "mean_absolute_difference_as_percent_of_the_mean_size": 35.5, "mean_absolute_difference_in_changes_between_members_as_percent_of_their_mean_size": 134.8}, "ωB97M-V against r²SCAN+rVV10": {"on_each_member's_sign": {"agree": 3, "disagree": 0}, "on_each_pair's_order": {"agree": 3, "disagree": 0}, "mean_difference": 0.0133, "mean_absolute_difference_as_percent_of_the_mean_size": 1.6, "mean_absolute_difference_in_changes_between_members_as_percent_of_their_mean_size": 17.4}}}]}